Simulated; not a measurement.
{"formula": "Mn2Cu3Sb4", "space_group": "P6_3/mmc", "property": "orbital make-up of the electronic states", "method": {"name": "r²SCAN, with Löwdin's projections of the states", "program": "our DFT code", "known_error": "In our tests on 61 crystals, our DFT code and VASP agreed within 0.05 eV on a centre and 1 point on a share nine times in ten, but another choice of orbitals often changes a share by 10 to 60% of itself, and typically moves a centre by 0.1 eV, or by 0.3 for an early metal's d and 0.7 for a metal's p."}, "notes": ["Our DFT code projects the states on free atoms' orbitals, made orthogonal by Löwdin's method, and our own script averages over energy, so counts and shares are approximate.", "A shell's centre is the mean energy of the middle 80% of its filled states, over all its element's atoms, and its marks are the means around their 10% and 90% points. Its count includes its share of the bonds, so a formally empty shell has one too.", "Energies are from the Fermi level, and states are counted down to −12 eV, or −17 for Sb 5s and Sb 5p. A shell may have gaps between its marks, so its centre is a mean and needn't be a level. Weight in a distant band can pull a mark far out, and the centre too.", "Densities of states are of both spins, and are converged to about 5%, except beside narrow peaks and in dips. Those at the Fermi level are averaged over about 0.1 eV, so beside a steep edge they take in its tail.", "The rest of the states lies in shells that aren't named, such as most elements' outer s, or in no orbital, as between the atoms. Most metals' empty p shells aren't projected on, so their neighbours' counts and shares take in part of that weight.", "These states are calculated without spin–orbit coupling, which would split Sb 5p.", "The remaining notes are on the crystal's structure and ground state.", "r²SCAN can give a metal moments that are too large, or that the real one lacks, and can choose the wrong order."], "structure": {"cell": {"a": 8.548, "c": 5.312}, "sites": [["Mn", "2a", 0, 0, 0], ["Mn", "2c", "1/3", "2/3", 0.25], ["Cu", "6g", 0.5, 0, 0], ["Sb", "2d", "1/3", "2/3", 0.75], ["Sb", "6h", 0.1557, 0.3114, 0.25]], "relaxed_in": "r²SCAN", "starting_structure": "a guess, made by putting other elements into another crystal's structure, and relaxing or resizing it with learned potentials"}, "values": {"filled_shells": {"Mn 3d": {"electrons_per_atom": 5.8, "centre_eV": -2.76, "lower_mark_eV": -4.8, "upper_mark_eV": -0.8}, "Cu 3d": {"electrons_per_atom": 9.8, "centre_eV": -3.2, "lower_mark_eV": -4.2, "upper_mark_eV": -2.2}, "Sb 5s": {"electrons_per_atom": 1.7, "centre_eV": -9.79, "lower_mark_eV": -11.5, "upper_mark_eV": -4.0}, "Sb 5p": {"electrons_per_atom": 3.7, "centre_eV": -3.64, "lower_mark_eV": -6.4, "upper_mark_eV": -0.8}}, "states_at_the_fermi_level_per_eV_per_atom": 0.27, "mean_states_per_eV_per_atom_in_ranges_from_the_fermi_level": {"−1.5 to 0 eV": 0.54, "−0.3 to 0 eV": 0.32, "0 to 0.3 eV": 0.29, "0 to 1.5 eV": 0.43}, "shares_at_the_fermi_level_percent": {"Sb 5p": 45, "Mn 3d": 29, "Cu 3d": 9, "Sb 5s": 5, "the rest": 12}, "states_at_the_fermi_level_per_eV_per_atom_of_its_element": {"Mn 3d": 0.36, "Cu 3d": 0.075, "Sb 5s": 0.03, "Sb 5p": 0.28}}, "ground_state": {"method": "r²SCAN", "program": "our DFT code", "energy_above_hull_meV_per_atom": 90, "magnetic_order": "ferromagnetic"}, "notes_on_the_results": {"notes": ["Within 1.5 eV of the Fermi level the density of states, per eV and atom and averaged over about 0.1 eV, is highest (0.70) at −0.65 eV. Within 1.5 eV of the Fermi level it is lowest (0.27) at the Fermi level."]}, "run_times": {"this_property": ["Our DFT code, r²SCAN single point with density of states (18 atoms, 175 k-points, 1,053-point k-mesh for the density of states, spin-polarised): 2.3 min on 16 vCPUs (Intel Xeon)."]}}